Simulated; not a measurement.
{"formula": "EuGa2I6", "space_group": "R3", "property": "magnetic ground state among collinear orders", "method": {"name": "r²SCAN+rVV10", "program": "dft", "known_error": "On compounds whose moments are Eu's in our tests, it told rightly whether a magnet has a net moment or is an antiferromagnet in 40 of 65, gave a net moment to 25 of the 51 antiferromagnets, and gave moments to all 6 that have no magnetic order. Its competing phases and elements may have used any of our builds. Put on one zero, their energies agreed within 0.13 meV per atom in nine of ten, but about one magnetic run in fifty ended in another state."}, "notes": ["The moments are spins alone, and a site's is that within a sphere whose radius is about 0.4 of its atom's shortest bond.", "The values with spin–orbit coupling rest on a further run, with no atom moved and the spins started along c. All the others leave it out.", "r²SCAN can make the volume of a compound of divalent Eu 5% too small.", "r²SCAN puts europium's filled 4f states too high, so the real gap may be much wider than r²SCAN's.", "With spin–orbit coupling a gap in r²SCAN+rVV10 is usually too narrow, so it needn't be nearer the real one than the gap without."], "caution": "Some of these results are doubtful; see the notes after them.", "values": {"magnetic_order": "ferromagnetic", "kind_of_order_is_decided_in_this_method": false, "net_moment_μB_per_formula_unit": 7.0, "magnetisation_T": 0.22, "site_moments_μB": {"Eu": 6.93}, "with_spin_orbit": {"sizes_of_spin_moments_μB": {"Eu": 6.9}, "net_spin_moment_μB_per_formula_unit": 6.98}, "without_it_on_the_same_k_points": {"sizes_of_spin_moments_μB": {"Eu": 6.93}, "net_spin_moment_μB_per_formula_unit": 7.0}, "list_of_orders": [{"order": "spins opposed in 2/3 of the Eu–Eu pairs at 7.42 Å and 2/3 at 8.83 Å", "energy_meV_per_magnetic_atom": -0.1}, {"order": "spins opposed in 2/3 of the Eu–Eu pairs at 7.42 Å and 1/3 at 8.83 Å", "energy_meV_per_magnetic_atom": 0.0}, {"order": "spins opposed in none of the Eu–Eu pairs at 7.42 Å and all at 8.83 Å", "energy_meV_per_magnetic_atom": 0.0}, {"order": "parallel spins", "energy_meV_per_magnetic_atom": 0}]}, "structure": {"cell": {"a": 7.418, "c": 23.155}, "sites": [["Eu", "3a", 0, 0, 0], ["Ga", "3a", 0, 0, 0.2811], ["Ga", "3a", 0, 0, 0.3843], ["I", "9b", 0.0023, 0.3383, 0.0909], ["I", "9b", 0.0036, 0.6673, 0.9081]], "relaxed_in": "r²SCAN+rVV10", "starting_structure": "a guess, made by putting other elements into another crystal's structure, and relaxing or resizing it with learned potentials"}, "ground_state": {"method": "r²SCAN+rVV10", "program": "dft", "energy_above_hull_meV_per_atom": 0}, "notes_on_the_results": {"notes": ["By their coarse meshes of k-points, the list's energies can be several meV off.", "The magnetic order is undecided, since the lowest states are too close to rank with confidence. One of them has opposed spins and no net moment, and the values are for another. The spins lie 7.4 Å or more apart and hardly couple, so they would be paramagnetic at all but the lowest temperatures.", "No state is clearly lower than this one, of those found from eight collinear starts. The list's distances and energies, per Eu, are from rougher runs with fewer k-points, on the structure relaxed from parallel spins. With the full k-points, and relaxed only where that promised a gain, the best other state lies 0.1 meV per Eu lower. That is so slight that parallel spins are shown by convention."]}}